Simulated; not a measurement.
{"reaction": "Ti(N(CH3)2)2Cl2 + CH3OH → Ti(N(CH3)2)(CH3O)Cl2 + HN(CH3)2", "what": "Protolysis in the gas: the CH3O of CH3OH takes the place of N(CH3)2 on Ti, and that leaves with its H.", "about": "One reaction of two uncharged molecules in the gas. The first is a precursor for atomic layer or chemical vapour deposition, a fragment of one or the product of its earlier exchanges, and the other a co-reactant, etchant, by-product or radical that it may meet. Such reactions run where doses overlap, and are only analogues of those on a surface. The reaction was listed by rule, so the same pair may react faster in another way, and its molecules may never have been made. Each is taken as a monomer, though some, such as BH3 and many of Al's, dimerise. Formulas show which atoms are joined, and no multiple bonds.", "method": {"program": "PySCF 2.15.1, in Gaussian basis sets with density fitting. Elements beyond Kr have scalar-relativistic core potentials, and lighter ones no relativity.", "search": "The learned potential OrbMol-v2 searched each molecule's shapes, conformers and spins. It sought the path from random guesses with the bonds half made, and by drawing the free molecules together, and followed each saddle down on both sides. Isomers of one complex are taken to interconvert freely.", "structures": "The lowest few forms of each molecule and the lowest path's saddles were relaxed in ωB97X-D3(BJ), in def2-TZVP with def2-SVP on C and H. So were that path's intermediates, and the reactants' complex and the deepest one where the potential binds them by over 34 kJ/mol, in one whole spin. That functional also gave the harmonic vibrations (by finite differences), the dipoles, the Mayer bond orders and the Hirshfeld charges, whose free atoms are spherical, spin-restricted Hartree–Fock ones.", "energies": "Single points on those structures in def2-TZVPD, with no counterpoise correction. ωB97M-V is the main method, and each molecule has the spin that is lowest in it. Open shells are unrestricted, and so is a singlet saddle, pair's complex or molecule with a partly filled d shell, where ωB97X-D3(BJ) finds that lower. Those states were tested for stability only in that functional, from which the others start. The d⁰ molecules of Cr, Ru and Os were tested too, unless a doubt says otherwise, but are taken as open shells only where all four functionals prefer that by 8 kJ/mol or more, since exact exchange favours it. Other singlet molecules are restricted and untested. r²SCAN has no exact exchange, and usually puts barriers too low. Spin–orbit coupling is left out, but for the levels of free O, OH and halogen atoms, which are from separate first-order PBE0 runs in our DFT code.", "CCSD(T)": "On restricted Hartree–Fock orbitals with a frozen core, in def2-TZVPP, plus MP2's change on going to def2-QZVPP. It isn't extrapolated to a complete basis. Transition metals' outer s and p shells, and the d shells of Ga to Br and In to I, are correlated in these valence bases with no counterpoise correction, which overbinds their saddles and complexes (by up to 26 kJ/mol, or 39%, in a few tests in MP2).", "thermal_terms": "Ideal gases at 1 bar, of rigid rotors with unscaled harmonic vibrations, each in one conformer. The entropy of modes under about 100 cm⁻¹ is damped by Grimme's formula. All the methods share these terms.", "rates": "Transition-state theory from the free reactants over each saddle, with Eckart's tunnelling. That is in series with their meeting, as hard spheres 5 Å across, and with the products' parting, by detailed balance with such a meeting (or for a single product, with its falling apart at kT/h). They're forward rates, in the limit of high pressure, with any complex in a steady state. An error of 10 kJ/mol changes one eightfold at 300 °C. The shared entropies' error can be tenfold too, and isn't in the spread."}, "known_errors": ["Against measurements on small molecules, ωB97M-V missed three of our five marks. Its reaction enthalpies are off by 7 kJ/mol on average (8%) in 27 cases with no transition metal, which passed, and by 20 (24%) in 14 with one, which missed. Its 16 rates of abstraction are off threefold on average, which passed. Its 12 other rates are off twentyfold, and their changes between like cases by 106%, which missed. The worst are its only two of transition metals: Ti(NMe2)4 with NH3 is ten million times too slow, for no known reason, and Fe(CO)4 with H2, which changes spin, 20,000 times too fast. Its 20 activation energies are off by 7 kJ/mol (42%), which missed. In that order CCSD(T), which lacks that Ti case, is off by 6%, 16%, elevenfold, eightfold and 21%. Four more cases have no calculated rate. Nearly all the rates are of silanes and germanes, and none is of Mo, W, Ru, Rh or Ir, nor of an exchange between centres, a silylation, an addition to an oxo or a transfer of O.", "In 47 random cases with a rate, most of them small, a separate search from other random starts gave one over ten times higher in 1 (2%), by 300,000 times, and over ten times lower in 2.", "DFT refines only the potential's lowest saddle for a stage, unless that fails. "], "molecules": {"Ti(N(CH3)2)2Cl2": {"spin": "singlet", "reacting_bonds": ["Ti–N 1.84 Å, order 1.15"], "dipole_D": 4.69, "symmetry_number": 1}, "CH3OH": {"spin": "singlet", "reacting_bonds": ["H–O 0.96 Å, order 0.98"], "dipole_D": 1.78, "symmetry_number": 1}, "Ti(N(CH3)2)(CH3O)Cl2": {"spin": "singlet", "reacting_bonds": ["Ti–O 1.74 Å, order 1.07"], "dipole_D": 4.16, "symmetry_number": 1}, "HN(CH3)2": {"spin": "singlet", "reacting_bonds": ["H–N 1.01 Å, order 0.98"], "dipole_D": 1.07, "symmetry_number": 1}}, "reaction_enthalpy_at_298_K_kJ_mol": {"ωB97M-V": -56.4, "PW6B95-D3(BJ)": -55.9, "PBE0-D3(BJ)": -53.5, "r²SCAN-D4": -57.4, "CCSD(T)": -48.3, "range": "9.1 kJ/mol, 17% of their mean size", "signs": "agree"}, "of_which_zero_point_kJ_mol": 2.6, "reaction_entropy_at_298_K_J_mol_K": 8.2, "ωB97M-V_reaction_free_energy_at_1_bar_kJ_mol": {"100 °C": -59.1, "200 °C": -59.2, "300 °C": -59.2, "400 °C": -59.0}, "paths": [{"whole_spin": "singlet", "tries": 176, "path": "The lowest found. A lower one may exist.", "stages": [{"saddle_between": "the reactants' complex and the products' complex, by descents on the potential, whose saddle is like this one", "imaginary_mode_cm-1": "832i", "enthalpy_over_the_free_reactants_at_298_K_kJ_mol": {"ωB97M-V": -6.6, "PW6B95-D3(BJ)": -2.8, "PBE0-D3(BJ)": -9.0, "r²SCAN-D4": -14.6, "range": "11.8 kJ/mol, 143% of their mean size", "signs": "agree"}, "of_which_zero_point_kJ_mol": -2.5, "entropy_at_298_K_J_mol_K": -184.8, "parting": ["Ti–N 2.04 Å, order 0.77", "H–O 1.12 Å, order 0.61"], "forming": ["Ti–O 2.13 Å, order 0.51", "H–N 1.40 Å, order 0.32"], "charge_on_the_first_reactants_atoms_e": -0.02, "structure_Å": "Ti 0.00 0.00 0.00; C 2.22 0.33 -1.90; H 2.86 -0.50 -2.26; H 2.82 1.26 -1.91; H 1.38 0.45 -2.60; N 1.74 0.04 -0.56; C 2.79 -0.15 0.43; H 3.44 0.75 0.48; H 2.35 -0.31 1.42; H 3.41 -1.02 0.17; C -0.62 -1.92 -2.26; H -0.93 -1.15 -2.99; H 0.46 -2.07 -2.34; H -1.12 -2.87 -2.54; N -0.98 -1.54 -0.90; C -2.42 -1.41 -0.71; H -2.64 -1.03 0.30; H -2.92 -2.39 -0.80; H -2.87 -0.71 -1.43; Cl -0.96 1.48 -1.39; Cl -0.36 1.06 1.95; C -0.21 -2.16 2.41; H 0.33 -1.56 3.16; H -1.29 -1.99 2.55; H 0.01 -3.23 2.59; O 0.23 -1.80 1.11; H -0.38 -2.10 0.22"}], "lowest_complexes_found": [{"what": "the products' complex", "enthalpy_over_the_free_reactants_at_298_K_kJ_mol": {"ωB97M-V": -116.1, "PW6B95-D3(BJ)": -112.0, "PBE0-D3(BJ)": -108.2, "r²SCAN-D4": -113.1, "range": "7.9 kJ/mol, 7% of their mean size", "signs": "agree"}, "entropy_at_298_K_J_mol_K": -181.5, "parting": ["Ti–N 2.33 Å, order 0.36", "H–O 2.86 Å, order 0.00"], "forming": ["Ti–O 1.78 Å, order 1.06", "H–N 1.02 Å, order 0.94"], "charge_on_the_first_reactants_atoms_e": -0.01}, {"what": "the reactants' complex", "enthalpy_over_the_free_reactants_at_298_K_kJ_mol": {"ωB97M-V": -41.3, "PW6B95-D3(BJ)": -38.8, "PBE0-D3(BJ)": -35.7, "r²SCAN-D4": -39.1, "range": "5.6 kJ/mol, 14% of their mean size", "signs": "agree"}, "entropy_at_298_K_J_mol_K": -168.1, "parting": ["Ti–N 1.85 Å, order 1.15", "H–O 0.97 Å, order 0.93"], "forming": ["Ti–O 2.33 Å, order 0.26", "H–N 3.63 Å, order 0.00"], "charge_on_the_first_reactants_atoms_e": -0.17}]}], "rates": {"°C": [100, 200, 300, 400], "log10_rate_constant_cm3_per_molecule_and_s": {"ωB97M-V": [-15.2, -15.2, -15.1, -15.1], "PW6B95-D3(BJ)": [-15.8, -15.7, -15.6, -15.4], "PBE0-D3(BJ)": [-14.8, -14.9, -14.9, -14.9], "r²SCAN-D4": [-14.0, -14.3, -14.4, -14.4], "range": [1.8, 1.4, 1.2, 1.0]}, "ωB97M-V_log10_chance_per_collision": [-5.8, -5.8, -5.8, -5.8], "ωB97M-V_limited_at_300_°C_by": "a saddle", "ωB97M-V_tunnelling_factor_at_the_highest_saddle": [1.0, 1.0, 1.0, 1.0]}, "doubts": ["Some of these results are doubtful; see the notes after them."], "notes_on_the_results": {"doubts": ["Its highest saddle lies below the free reactants in electronic energy, where transition-state theory overstates the rate. No barrier was sought on the way into the complex before it."]}, "run_times": ["search over shapes, conformers and spins, with the learned potential OrbMol-v2, 4 runs (6 to 21 atoms): 12 to 101 s each on 4 vCPUs (AMD EPYC).", "ωB97X-D3(BJ) relaxations and vibrations, and single points in four functionals, in PySCF, 2 runs (17 to 21 atoms): 1,463 to 2,539 s each on 8 vCPUs (AMD EPYC).", "ωB97X-D3(BJ) relaxations and vibrations, and single points in four functionals, in PySCF, 2 runs (6 to 10 atoms): 31 to 95 s each on 4 vCPUs (AMD EPYC).", "search for a reaction's path, with the learned potential OrbMol-v2, 2 runs (27 atoms): 820 to 837 s each on 16 vCPUs (Intel Xeon).", "ωB97X-D3(BJ) saddle search and vibrations, and single points in four functionals, in PySCF (27 atoms): 3,038 s on 16 vCPUs (AMD EPYC).", "ωB97X-D3(BJ) relaxation of a complex, its vibrations, and single points in four functionals, in PySCF, 2 runs (27 atoms): 2,841 to 3,229 s each on 16 vCPUs (AMD EPYC).", "CCSD(T) in a triple-zeta basis, and MP2 in that and a quadruple-zeta one, in PySCF, 2 runs (17 to 21 atoms): 4,592 to 10,412 s each on 32 vCPUs (AMD EPYC).", "CCSD(T) in a triple-zeta basis, and MP2 in that and a quadruple-zeta one, in PySCF, 2 runs (6 to 10 atoms): 21 to 91 s each on 4 vCPUs (AMD EPYC)."]}